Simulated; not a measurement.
{"formula": "CaAg5SbO6", "space_group": "P-31c", "property": "band gap", "method": {"name": "HSE06, without phonons or spin–orbit coupling, but for the values that name the coupling", "program": "dft", "known_error": "In our tests on 80 compounds of Cu or Ag, HSE06 missed the measured gap by 0.35 eV on average, and was usually too narrow."}, "notes": ["The change that spin–orbit coupling makes to the gap is from HSE06 made self-consistent with it."], "values": {"band_gap_eV": 1.4, "gap_type": "direct", "valence_top_at": "Γ", "conduction_bottom_at": "Γ", "least_direct_gap_eV": 1.4, "band_gap_with_spin_orbit_eV": 1.38, "least_direct_gap_with_spin_orbit_eV": 1.38}, "structure": {"cell": {"a": 5.912, "c": 12.333}, "sites": [["Ag", "4e", 0, 0, 0.1196], ["Ag", "6g", 0.5, 0, 0], ["Ca", "2c", "1/3", "2/3", 0.25], ["Sb", "2d", "2/3", "1/3", 0.25], ["O", "12i", 0.0423, 0.3975, 0.6589]], "relaxed_in": "r²SCAN", "starting_structure": "a guess, made by putting other elements into another crystal's structure, and relaxing or resizing it with learned potentials"}, "ground_state": {"method": "r²SCAN", "program": "dft", "energy_above_hull_meV_per_atom": 0, "band_gap_eV": 0.61, "band_gap_with_spin_orbit_eV": 0.59, "magnetic_order": "none"}, "run_times": {"this_property": ["HSE06 single point with band energies (26 atoms, 48 k-points, bands at 2 k-points): 66 s on 16 vCPUs (AMD EPYC).", "HSE06 single point (26 atoms, 12 k-points): 18 s on 16 vCPUs (AMD EPYC).", "HSE06+SOC single point (26 atoms, 12 k-points): 73 s on 32 vCPUs (AMD EPYC).", "Together these used 61 vCPU-minutes."]}}